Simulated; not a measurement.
{"formula": "Cs4RbAt5", "space_group": "Immm", "property": "Bader charges", "method": {"name": "r²SCAN+rVV10, with Bader's analysis of the density", "program": "our DFT code", "known_error": "In our tests on over 100 crystals, our DFT code's and VASP's mean charges of an element differed by 0.01 e in the median, and by about 0.3 e at most, in perchlorates, where our DFT code's match a calculation with all the electrons."}, "notes": ["A Bader charge is not an oxidation state: in a salt it's usually smaller, and in an alloy it also counts how the atoms share the space.", "Our own script averages the atoms' charges, and gives any maximum of the density on a bond between two like atoms of a non-metal or metalloid to those atoms.", "The values leave out spin–orbit coupling.", "The remaining notes are on the crystal's structure and ground state.", "Nearly all the compounds of At from which the hull is built are copies of like elements' compounds, so a missing competing phase is likelier than usual.", "Spin–orbit coupling, left out unless a result names it, is strong in At. In our r²SCAN tests it raised four astatides' formation energies by 0.2 eV per At atom, lowered KAtF₄'s by as much, and narrowed the astatides' gaps by up to 0.9 eV.", "The gap in r²SCAN+rVV10 is typically 20 to 30% too narrow, by our tests.", "With spin–orbit coupling a gap in r²SCAN+rVV10 is usually too narrow, so it needn't be nearer the real one than the gap without."], "values": {"mean_charges_e": {"Cs": 0.79, "Rb": 0.82, "At": -0.8}, "mean_basin_volumes_Å3": {"Cs": 43.0, "Rb": 32.7, "At": 71.0}}, "structure": {"cell": {"a": 5.477, "b": 7.771, "c": 27.474}, "sites": [["Cs", "4i", 0, 0, 0.1966], ["Cs", "4i", 0, 0, 0.3999], ["Rb", "2a", 0, 0, 0], ["At", "2d", 0.5, 0, 0.5], ["At", "4j", 0.5, 0, 0.0941], ["At", "4j", 0.5, 0, 0.2981]], "relaxed_in": "r²SCAN+rVV10", "starting_structure": "a guess, made by putting other elements into another crystal's structure, with its cell estimated from like compounds, by learned potentials and a fit to DFT's volumes"}, "ground_state": {"method": "r²SCAN+rVV10", "program": "our DFT code", "energy_above_hull_meV_per_atom": 36, "magnetic_order": "none"}, "notes_on_the_results": {"notes": ["The basins leave out 4% of the cell, where the density is under 0.001 electrons per bohr³."]}, "run_times": {"this_property": ["Our DFT code, r²SCAN+rVV10 single point with Bader charges (10 atoms, 80 k-points): 62 s on 4 vCPUs (Intel Xeon)."]}}